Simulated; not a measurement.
{"title": "Electromigration barriers: the Si adatom on TaSi2(0001)", "crystal": {"formula": "TaSi2", "structure": "C40", "space group": "P6_222 (180)"}, "face": "An ideal cut, bare and relaxed, with no search for a reconstruction or segregation. It has Si and Ta outermost.", "method": "Plane-wave PAW DFT, in a periodic supercell at 0 K, from structures that a learned potential proposed.", "no_result": "The clean face's cell of 105 atoms has an unstable vibration in r²SCAN, of 2.5i THz, so at 0 K it would distort, and its defects' energies aren't given. That is with 0.25 eV of smearing and k-points up to 0.26 Å⁻¹ apart. A slight instability can be an error of those or of the functional, and warmth can steady a real one.", "run_times": ["r²SCAN relaxation of the crystal, and its stresses in each functional, in the DFT code (9 atoms): 90 s on 16 vCPUs (AMD EPYC).", "r²SCAN relaxation of the clean face in the DFT code (15 atoms): 20 s on 16 vCPUs (AMD EPYC).", "r²SCAN relaxation (105 atoms): 30 s on 16 vCPUs (AMD EPYC).", "r²SCAN single point, with a search for lower electronic states, in the DFT code (105 atoms): 38 s on one H100.", "PBEsol single point, with a search for lower electronic states, in the DFT code (105 atoms): 20 s on one H100.", "RPBE single point, with a search for lower electronic states, in the DFT code (105 atoms): 33 s on one H100.", "r²SCAN vibrations in the DFT code (105 atoms): 43 s on one H100."]}